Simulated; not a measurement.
{"material": "amorphous Si₅₄La₃₈Sc₈ oxynitride with 22% N", "family": "silicate, aluminate and oxynitride glasses", "design": {"Al": 0, "Mg": 0, "Sr": 0, "La": 38, "Y": 0, "Sc": 8, "Ta": 0, "Ti": 0, "nitrogen": 22}, "nominal_atomic_percent": {"Si": 20.81, "La": 14.65, "Sc": 3.08, "O": 47.94, "N": 13.52}, "method": "One small cell of this glass, which a learned potential quenched from the melt. r²SCAN in the DFT code relaxed the atoms without spin, in a cell whose volume the potential had set, and HSE06 was run on the result. A gap lies between a cell's highest filled and lowest empty levels at Γ, so tail and defect states count. The formation energy is from the elements' crystals and O₂ and N₂ molecules, with no correction. The quench is many orders of magnitude faster than any real melt's, and the glass has no hydrogen or pores, so a deposited film may be denser or lighter. This composition may crystallise, unmix or lose nitrogen when it is really melted.", "check_against_measurements": "None of these values has been checked against measurements.", "atoms_in_the_cell": {"La": 12, "N": 10, "O": 38, "Sc": 2, "Si": 16}, "shows_crystalline_order": false, "formation_energy_ev_per_atom": -2.87, "r2scan_gap_ev": 3.535, "hse06_gap_ev": 4.502, "relaxation": {"converged": true, "steps": 9, "energy_change_ev": -0.14, "largest_force_left_ev_per_angstrom": 0.043}, "structure_from_the_learned_potential": {"cubic_cell_side_angstrom": 10.339, "positions_angstrom": {"La": [[2.466, 2.08, 1.617], [3.29, 8.449, 1.522], [9.542, 6.671, 6.6], [6.379, 8.947, 9.16], [6.754, 7.318, 2.271], [6.424, 5.223, 8.34], [2.912, 3.441, 7.404], [7.994, 0.517, 4.1], [2.923, 7.248, 8.071], [0.409, 0.438, 8.111], [8.762, 2.211, 0.668], [3.684, 0.105, 5.577]], "N": [[5.496, 9.175, 1.212], [4.663, 1.393, 0.263], [6.142, 10.129, 6.228], [4.523, 0.92, 3.056], [7.308, 3.292, 6.702], [3.439, 5.851, 4.018], [0.06, 5.965, 0.537], [9.485, 1.637, 5.735], [0.718, 5.583, 3.28], [1.805, 1.684, 6.492]], "O": [[9.921, 10.331, 10.335], [6.149, 5.579, 4.568], [4.489, 2.357, 5.415], [4.271, 3.557, 2.886], [4.84, 6.109, 1.771], [1.544, 6.134, 5.997], [8.939, 3.576, 3.275], [2.031, 4.932, 9.051], [6.786, 1.235, 9.004], [10.309, 7.669, 8.633], [0.446, 3.246, 1.581], [5.053, 3.228, 8.578], [3.427, 9.42, 9.468], [8.712, 5.664, 8.638], [9.805, 8.763, 5.442], [9.6, 0.454, 2.459], [0.044, 8.232, 1.942], [4.35, 5.429, 6.631], [1.711, 10.182, 1.549], [8.051, 7.548, 10.285], [2.457, 7.022, 0.05], [5.15, 7.12, 8.832], [4.171, 0.965, 7.823], [7.232, 7.612, 6.844], [9.58, 2.503, 8.298], [1.742, 7.958, 4.123], [1.125, 2.851, 4.027], [9.476, 4.366, 6.026], [7.093, 8.58, 4.251], [4.891, 7.758, 5.498], [6.795, 3.488, 0.086], [8.656, 6.328, 2.705], [1.883, 9.059, 6.527], [2.218, 1.541, 9.479], [2.612, 4.789, 1.394], [6.584, 2.593, 3.973], [7.0, 1.046, 1.761], [1.229, 0.2, 4.437]], "Sc": [[7.628, 4.141, 4.737], [6.047, 1.697, 7.066]], "Si": [[0.173, 3.873, 3.092], [6.422, 8.53, 5.746], [1.723, 5.572, 0.167], [4.735, 6.098, 5.195], [8.995, 2.952, 6.821], [5.84, 2.373, 9.758], [3.836, 5.106, 2.501], [0.107, 9.828, 1.474], [0.997, 9.049, 5.128], [3.606, 0.68, 9.33], [10.117, 6.588, 2.132], [4.995, 2.378, 3.84], [1.825, 6.293, 4.414], [0.761, 1.686, 5.199], [9.378, 6.769, 9.665], [5.477, 0.48, 1.638]]}}, "structure_relaxed_by_dft": {"cubic_cell_side_angstrom": 10.339, "positions_angstrom": {"La": [[2.495, 2.133, 1.604], [3.265, 8.487, 1.518], [9.53, 6.634, 6.59], [6.418, 8.99, 9.139], [6.766, 7.333, 2.23], [6.396, 5.249, 8.345], [2.909, 3.462, 7.388], [8.022, 0.437, 4.149], [2.892, 7.285, 8.089], [0.438, 0.476, 8.116], [8.748, 2.23, 0.67], [3.663, 0.104, 5.585]], "N": [[5.472, 9.175, 1.196], [4.655, 1.372, 0.232], [6.188, 10.087, 6.278], [4.528, 0.914, 3.032], [7.309, 3.262, 6.698], [3.446, 5.806, 4.045], [0.058, 5.957, 0.562], [9.511, 1.61, 5.778], [0.729, 5.608, 3.295], [1.846, 1.688, 6.484]], "O": [[9.922, 10.337, 10.331], [6.138, 5.547, 4.592], [4.491, 2.366, 5.383], [4.341, 3.567, 2.852], [4.824, 6.145, 1.781], [1.563, 6.164, 6.005], [8.947, 3.615, 3.293], [2.002, 4.924, 9.074], [6.774, 1.236, 8.982], [10.312, 7.61, 8.625], [0.454, 3.255, 1.615], [5.057, 3.215, 8.543], [3.273, 9.461, 9.478], [8.69, 5.623, 8.665], [9.794, 8.698, 5.309], [9.57, 0.426, 2.458], [0.121, 8.247, 1.918], [4.355, 5.446, 6.666], [1.708, 10.261, 1.573], [8.083, 7.536, 10.311], [2.458, 7.014, 0.058], [5.119, 7.204, 8.81], [4.173, 0.908, 7.82], [7.211, 7.533, 6.818], [9.552, 2.491, 8.327], [1.836, 7.988, 4.12], [1.117, 2.873, 4.057], [9.483, 4.334, 6.042], [7.048, 8.567, 4.244], [4.87, 7.744, 5.489], [6.77, 3.477, 0.088], [8.681, 6.41, 2.746], [1.823, 9.067, 6.532], [2.236, 1.637, 9.46], [2.629, 4.787, 1.409], [6.61, 2.528, 3.958], [6.998, 1.039, 1.707], [1.222, 0.206, 4.442]], "Sc": [[7.597, 4.089, 4.751], [6.044, 1.688, 7.045]], "Si": [[0.175, 3.891, 3.114], [6.407, 8.489, 5.749], [1.722, 5.573, 0.186], [4.737, 6.08, 5.217], [8.993, 2.94, 6.836], [5.83, 2.367, 9.735], [3.861, 5.112, 2.51], [0.12, 9.855, 1.466], [0.985, 9.042, 5.102], [3.571, 0.701, 9.314], [10.134, 6.619, 2.149], [5.017, 2.359, 3.82], [1.849, 6.313, 4.422], [0.772, 1.685, 5.208], [9.378, 6.728, 9.665], [5.479, 0.477, 1.614]]}}, "run_times": ["a learned potential's quench at 7 K/ps in LAMMPS, 4 melts to a run, 4 runs (397 to 402 atoms): 4,119 to 4,234 s each on 4 vCPUs (AMD EPYC).", "a learned potential's quench of 6 small cells in LAMMPS (83 atoms): 225 s on 4 vCPUs (AMD EPYC).", "r²SCAN relaxation, 6 runs (78 to 83 atoms): 45 to 243 s each on 16 vCPUs (AMD EPYC, Intel Xeon).", "r²SCAN single point, 6 runs (78 to 83 atoms): 8 to 29 s each on 16 vCPUs (AMD EPYC, Intel Xeon).", "HSE06 single point, 6 runs (78 to 83 atoms): 25 to 48 s each on 16 vCPUs (Intel Xeon)."]}